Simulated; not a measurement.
{"formula": "Ca2Au3In6", "space_group": "P-62m", "property": "Bader charges", "method": {"name": "r²SCAN, with Bader's analysis of the density", "program": "our DFT code", "known_error": "In our tests on over 100 crystals, our DFT code's and VASP's mean charges of an element differed by 0.01 e in the median, and by about 0.3 e at most, in perchlorates, where our DFT code's match a calculation with all the electrons."}, "notes": ["Sites are numbered by element in the order of the structure's list, and are given only where an element's atoms differ by 0.05 e or more.", "A Bader charge is not an oxidation state: in a salt it's usually smaller, and in an alloy it also counts how the atoms share the space.", "Our own script averages the atoms' charges, and gives any maximum of the density on a bond between two like atoms of a non-metal or metalloid to those atoms.", "Electrons between the atoms, as in an electride, count as an atom's unless the density has a maximum there.", "The values leave out spin–orbit coupling."], "values": {"mean_charges_e": {"Ca": 1.48, "Au": -1.27, "In": 0.14}, "charges_of_unlike_sites_e": {"In1": 0.04, "In2": 0.25}, "mean_basin_volumes_Å3": {"Ca": 16.0, "Au": 31.6, "In": 24.7}}, "structure": {"cell": {"a": 8.375, "c": 4.526}, "sites": [["Ca", "2c", "1/3", "2/3", 0], ["Au", "3g", 0.3809, 0, 0.5], ["In", "3f", 0.2037, 0, 0], ["In", "3g", 0.6979, 0, 0.5]], "relaxed_in": "r²SCAN", "starting_structure": "a guess, made by putting other elements into a known structure and scaling its cell"}, "ground_state": {"method": "r²SCAN", "program": "our DFT code", "energy_above_hull_meV_per_atom": 55, "magnetic_order": "none"}, "run_times": {"this_property": ["Our DFT code, r²SCAN single point with Bader charges (11 atoms, 396 k-points): 40 s on 4 vCPUs (AMD EPYC)."]}}